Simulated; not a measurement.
{"title": "C dissolved in Au, between its sites and at its vacancies", "series": ["C in elemental metals, at vacancies", "C in elemental metals, between the sites", "Light impurities in Au, at vacancies", "Light impurities in Au, between the sites"], "method": "Plane-wave PAW DFT in VASP 6.6.1, in a neutral periodic cell of the ideal crystal, of fixed size, with no spin–orbit coupling. The supercells have no spin, though PBEsol tested the guest's main structures for a moment. The learned potentials PET-MAD-S 1.6 and PET-OMat-S 1.0 proposed structures and shaped the optimiser's steps, and give none of the values. r²SCAN relaxed them with quicker settings: a coarse 2×2×2 k-mesh, a smearing of 0.2 eV, a cutoff of 400 eV, and softer PAW datasets, some with fewer semicore shells. Those also gave the guest's force constants, by central differences with the host held still. Its final energies are single points at 500 eV, with the recommended or harder datasets, on a 5×5×5 mesh in the coarse mesh's density (Harris's energy), extrapolated from a smearing of 0.1 eV to none. For those each structure was given any symmetry that it had within 0.1 Å, and stretched to those datasets' lattice, which was relaxed at 800 eV. r²SCAN+rVV10, PBEsol and RPBE gave single points at those structures on the coarse mesh, stretched to each one's own lattice (for r²SCAN+rVV10 only to first order, by the pressure), and take r²SCAN's correction for the mesh and its force constants. Each relaxed its own gases and elements.", "search": "Each potential relaxed the guest from starts all over the crystal and within 2.8 Å of each vacancy, and shook the lowest forms. r²SCAN screened the unlike low ones by single points, and relaxed the likeliest. A lower form can be missed, and the guest meets no other defect or guest. Twenty random cases were searched again, harder and from another seed but with the same potentials. They gave no lower interstitial, and one trap that was 0.04 eV lower. ", "definitions": "A solution energy is that of putting one guest atom in the crystal, in the lowest form found, and is positive where that costs energy. It's static unless it has the zero-point energies, of the guest and the gas alone. At a vacancy the guest may take the empty site or lie beside it, and the removed atom joins the host. A binding energy is that gained when an interstitial guest meets a vacancy that is already there. A solubility is the guests per host atom in equilibrium with 1 bar of each named gas, for an ideal gas and guests that don't meet. Above about −2 it only says how far the guest's activity must fall for the solution to be dilute, and any compound that the guest forms with the host would cap it. Values at a temperature count the guest's own harmonic vibrations and its equivalent places, but not the host's vibrations, expansion, melting or changes of phase, which can be worth a decade or two. A relaxation volume is the defect's swelling of the crystal at a fixed shape: the rise in the cell's pressure times its volume, over the bulk modulus for an even scaling of the perfect crystal. A free crystal's can differ much where the crystal is anisotropic or its atoms shift under pressure, and a small one even in sign. The strain energy is roughly what the even swelling would release, and hasn't been taken off.", "known_errors": "The main method was set against measurements of B, C, N or O in metals, few of which are the metals of chips: 4 heats of solution were off by 35% on average (0.32 eV, at worst 0.76, and 1 too high), and their changes between hosts by 29%, with the right sign in 3 of the 3 large ones; 3 heats of solution under −2 eV were off by 3% on average (0.18 eV, at worst 0.25, and 2 too high), and their changes between hosts by 15%, with the right sign in 2 of the 2 large ones; 3 solubilities were off by 1.6 decades on average (at worst 1.6, and 1 too high). That missed our marks for the heats of solution. Any other quantity here is unchecked. In tests, a still finer mesh moved solution and binding energies by up to 0.07 eV (6%) in eight cases, harder datasets at 600 eV by up to 0.04 eV (1%) in six, and a self-consistent density moved five solution energies by up to 0.03 eV (1%). Seventeen metals' vacancies were within 3% of a second program's. The fine mesh's own correction can be 0.6 eV (20 to 60%), so the other methods, which borrow it, aren't wholly independent. The cell's size wasn't tested. Relaxation volumes come from the coarse mesh, and were up to 12% off for five interstitials, and probably about 20% for copper's vacancy, though one doubtful test gave 50%.", "host": {"name": "Au", "structure": "face-centred cubic", "space_group": "Fm-3m (225)", "r²SCAN lattice constants, Å": [4.127, 4.127, 4.127], "r²SCAN bulk modulus, under a uniform stretch with no relaxation, GPa": 154, "supercell": "108 sites, about 12 Å or more from their images"}, "forms": {"as an interstitial": {"solution energy, eV": {"from diamond": {"static": {"r²SCAN": 4.3, "r²SCAN+rVV10": 4.32, "PBEsol": 4.12, "RPBE": 4.09}}, "from CH₄, leaving H₂": {"static": {"r²SCAN": 5.65, "r²SCAN+rVV10": 5.54, "PBEsol": 5.41, "RPBE": 5.53}, "with zero-point energies": {"r²SCAN": 5.08, "r²SCAN+rVV10": 4.97, "PBEsol": 4.86, "RPBE": 4.98}}}, "agreement": "r²SCAN, r²SCAN+rVV10, PBEsol and RPBE put the static solution energy from diamond from 4.09 to 4.32 eV, a spread of 5% of r²SCAN's value.", "log₁₀ of the solubility in this form": {"under CH₄ and H₂": {"100 °C": {"r²SCAN": -65.2, "r²SCAN+rVV10": -63.8, "PBEsol": -62.2, "RPBE": -63.9}, "400 °C": {"r²SCAN": -33.7, "r²SCAN+rVV10": -32.9, "PBEsol": -32.0, "RPBE": -33.0}, "800 °C": {"r²SCAN": -18.8, "r²SCAN+rVV10": -18.3, "PBEsol": -17.8, "RPBE": -18.4}}}, "r²SCAN's lowest form": {"form": "The guest lies 1.78 Å from the nearest site, which is one of Au.", "guest's nearest atoms' distances, Å": {"Au": [2.03, 2.03, 2.03, 2.03]}, "guest's Bader charge, e": -0.29, "guest's Bader volume, Å³": 8.2, "quanta of the guest's vibrations, meV": [67, 67, 67], "relaxation volume, Å³": 11.6, "strain energy of the fixed cell, eV": 0.03, "atoms around the guest (x y z from it, Å)": "Au 1.17 1.17 1.17; Au -1.17 -1.17 1.17; Au 1.17 -1.17 -1.17; Au -1.17 1.17 -1.17; Au 1.04 1.04 -3.12; Au -1.04 -1.04 -3.12; Au 1.04 -1.04 3.12; Au -1.04 1.04 3.12; Au -3.12 1.04 1.04; Au 3.12 -1.04 1.04; Au 1.04 -3.12 1.04; Au -1.04 3.12 1.04; Au -3.12 -1.04 -1.04; Au 3.12 1.04 -1.04; Au 1.04 3.12 -1.04; Au -1.04 -3.12 -1.04"}}, "at a vacancy": {"lone vacancy's formation energy, eV": {"r²SCAN": 0.42, "r²SCAN+rVV10": 0.59, "PBEsol": 0.65, "RPBE": 0.27}, "solution energy, with the making of the vacancy, eV": {"from diamond": {"static": {"r²SCAN": 4.54, "r²SCAN+rVV10": 4.72, "PBEsol": 4.52, "RPBE": 4.18}}, "from CH₄, leaving H₂": {"static": {"r²SCAN": 5.89, "r²SCAN+rVV10": 5.94, "PBEsol": 5.82, "RPBE": 5.62}, "with zero-point energies": {"r²SCAN": 5.31, "r²SCAN+rVV10": 5.36, "PBEsol": 5.25, "RPBE": 5.06}}}, "binding energy, eV": {"static": {"r²SCAN": 0.18, "r²SCAN+rVV10": 0.19, "PBEsol": 0.24, "RPBE": 0.18}, "with zero-point energies": {"r²SCAN": 0.19, "r²SCAN+rVV10": 0.21, "PBEsol": 0.26, "RPBE": 0.2}}, "agreement": "r²SCAN, r²SCAN+rVV10, PBEsol and RPBE put the static binding energy from 0.18 to 0.24 eV, a spread of 33% of r²SCAN's value.", "log₁₀ of the vacancies per host atom that would trap half of the guests": {"100 °C": {"r²SCAN": -3.1, "r²SCAN+rVV10": -3.4, "PBEsol": -4.1, "RPBE": -3.2}, "400 °C": {"r²SCAN": -2.0, "r²SCAN+rVV10": -2.2, "PBEsol": -2.6, "RPBE": -2.1}, "800 °C": {"r²SCAN": -1.5, "r²SCAN+rVV10": -1.6, "PBEsol": -1.9, "RPBE": -1.6}}, "log₁₀ of the solubility in this form, with vacancies in equilibrium": {"under CH₄ and H₂": {"100 °C": {"r²SCAN": -67.7, "r²SCAN+rVV10": -68.4, "PBEsol": -66.9, "RPBE": -64.4}, "400 °C": {"r²SCAN": -34.8, "r²SCAN+rVV10": -35.1, "PBEsol": -34.3, "RPBE": -32.9}, "800 °C": {"r²SCAN": -19.2, "r²SCAN+rVV10": -19.4, "PBEsol": -18.9, "RPBE": -18.1}}}, "in r²SCAN": {"form": "The guest lies 1.81 Å from the nearest site, which is one of Au. Site with no atom of its own within 0.7 Å: Au (2.3 Å from the guest).", "guest's nearest atoms' distances, Å": {"Au": [2.06, 2.13, 2.13, 2.13, 2.13]}, "guest's Bader charge, e": -0.37, "guest's Bader volume, Å³": 8.7, "quanta of the guest's vibrations, meV": [55, 55, 57], "relaxation volume, Å³": 2.8, "strain energy of the fixed cell, eV": 0.0, "atoms around the guest (x y z from it, Å)": "Au -2.06 0.00 0.00; Au 0.42 -2.09 0.00; Au 0.42 2.09 0.00; Au 0.42 0.00 -2.09; Au 0.42 0.00 2.09; Au -1.82 -2.06 -2.06; Au -1.82 2.06 -2.06; Au -1.82 -2.06 2.06; Au -1.82 2.06 2.06"}}}, "run_times": ["a perfect crystal, relaxed in r²SCAN in VASP, 4 runs (1 to 2 atoms): 52 to 102 s each on 32 vCPUs (AMD EPYC).", "a perfect crystal, relaxed in PBEsol in VASP, 3 runs (1 to 2 atoms): 42 to 49 s each on 32 vCPUs (AMD EPYC).", "a perfect crystal, relaxed in RPBE in VASP, 3 runs (1 to 2 atoms): 35 to 63 s each on 32 vCPUs (AMD EPYC, Intel Xeon).", "a perfect crystal, relaxed in r²SCAN+rVV10 in VASP, 3 runs (1 to 2 atoms): 68 to 118 s each on 32 vCPUs (AMD EPYC).", "a reference gas, relaxed in r²SCAN in VASP, with its vibrations, 2 runs (2 to 5 atoms): 197 to 443 s each on 16 vCPUs (AMD EPYC).", "a reference gas, relaxed in PBEsol in VASP, with its vibrations, 2 runs (2 to 5 atoms): 195 to 223 s each on 16 vCPUs (AMD EPYC).", "a reference gas, relaxed in RPBE in VASP, with its vibrations, 2 runs (2 to 5 atoms): 90 to 269 s each on 16 vCPUs (AMD EPYC, Intel Xeon).", "a reference gas, relaxed in r²SCAN+rVV10 in VASP, with its vibrations, 2 runs (2 to 5 atoms): 550 to 2,214 s each on 16 vCPUs (AMD EPYC).", "single points in r²SCAN and r²SCAN+rVV10 in VASP, with Bader charges by critic2, and r²SCAN's levels on the fine mesh, 5 runs (107 to 109 atoms): 1,828 to 3,243 s each on 32 vCPUs (AMD EPYC, Intel Xeon).", "a PBEsol single point in VASP, on the coarse mesh, 5 runs (107 to 109 atoms): 566 to 681 s each on 16 vCPUs (AMD EPYC, Intel Xeon).", "a RPBE single point in VASP, on the coarse mesh, 5 runs (107 to 109 atoms): 859 to 1,063 s each on 16 vCPUs (AMD EPYC, Intel Xeon).", "a search for forms and paths with the learned potential PET-MAD-S 1.6, which only proposes structures (109 atoms): 418 s on 8 vCPUs (Intel Xeon).", "a search for forms and paths with the learned potential PET-OMat-S 1.0, which only proposes structures (109 atoms): 483 s on 8 vCPUs (Intel Xeon).", "the choice of the next runs, with any further paths from the learned potential PET-MAD-S 1.6, 3 runs: 2 to 3 s each on 4 vCPUs (AMD EPYC).", "a r²SCAN single point in VASP, to screen a proposed structure, 8 runs (108 to 109 atoms): 548 to 877 s each on 16 vCPUs (AMD EPYC, Intel Xeon).", "a r²SCAN relaxation in VASP, with the guest's force constants, 3 runs (108 to 109 atoms): 1,538 to 1,782 s each on 32 vCPUs (AMD EPYC).", "a r²SCAN search for a saddle in VASP, with the guest's force constants and a descent to its ends (109 atoms): 5,145 s on 32 vCPUs (AMD EPYC).", "PBEsol single points in VASP, with and without spin, 3 runs (108 to 109 atoms): 2,060 to 2,353 s each on 16 vCPUs (AMD EPYC, Intel Xeon).", "a search for single sites' forms with the learned potential PET-MAD-S 1.6, which only proposes structures (107 atoms): 309 s on 4 vCPUs (AMD EPYC).", "a search for single sites' forms with the learned potential PET-OMat-S 1.0, which only proposes structures (107 atoms): 146 s on 4 vCPUs (AMD EPYC).", "a r²SCAN relaxation in VASP (107 atoms): 1,010 s on 32 vCPUs (Intel Xeon).", "a search for the guest's forms at a vacancy with the learned potential PET-MAD-S 1.6, which only proposes structures (108 atoms): 287 s on 8 vCPUs (Intel Xeon).", "a search for the guest's forms at a vacancy with the learned potential PET-OMat-S 1.0, which only proposes structures (108 atoms): 214 s on 8 vCPUs (AMD EPYC)."]}